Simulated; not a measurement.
{"formula": "RbBa4P3O", "space_group": "I4/mcm", "property": "Bader charges", "method": {"name": "r²SCAN+rVV10, with Bader's analysis of the density", "program": "our DFT code", "known_error": "In our tests on over 100 crystals, our DFT code's and VASP's mean charges of an element differed by 0.01 e in the median, and by about 0.3 e at most, in perchlorates, where our DFT code's match a calculation with all the electrons."}, "notes": ["Sites are numbered by element in the order of the structure's list, and are given only where an element's atoms differ by 0.05 e or more.", "A Bader charge is not an oxidation state: in a salt it's usually smaller, and in an alloy it also counts how the atoms share the space.", "Our own script averages the atoms' charges, and gives any maximum of the density on a bond between two like atoms of a non-metal or metalloid to those atoms.", "The remaining notes are on the crystal's structure and ground state.", "The gap in r²SCAN+rVV10 is typically 20 to 30% too narrow, by our tests."], "structure": {"cell": {"a": 8.273, "c": 15.592}, "sites": [["Rb", "4c", 0, 0, 0], ["Ba", "16l", 0.1683, 0.6683, 0.1495], ["P", "4a", 0, 0, 0.25], ["P", "8h", 0.4029, 0.9029, 0], ["O", "4b", 0, 0.5, 0.25]], "relaxed_in": "r²SCAN+rVV10", "starting_structure": "a guess, made by putting other elements into another crystal's structure, and relaxing or resizing it with learned potentials"}, "values": {"mean_charges_e": {"Rb": 0.68, "Ba": 1.32, "P": -1.51, "O": -1.43}, "charges_of_unlike_sites_e": {"P1": -1.92, "P2": -1.31}, "mean_basin_volumes_Å3": {"Rb": 26.3, "Ba": 28.2, "P": 36.6, "O": 17.9}}, "ground_state": {"method": "r²SCAN+rVV10", "program": "our DFT code", "energy_above_hull_meV_per_atom": 0, "magnetic_order": "none"}, "run_times": {"this_property": ["Our DFT code, r²SCAN+rVV10 single point with Bader charges (18 atoms, 75 k-points): 57 s on 4 vCPUs (Intel Xeon)."]}}